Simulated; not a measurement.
{"formula": "SrNb4O8", "space_group": "Cm", "property": "plasma frequency and Fermi velocity", "method": {"name": "r²SCAN", "program": "The DFT code and BoltzTraP2 26.3.1", "known_error": "In our tests on 28 metals, its plasma frequencies missed the measured ones by 13% in the median and were mostly too high, most of all in the magnets Fe and FeSn, at 1.7 and 2.6 times the measured."}, "notes": ["BoltzTraP2 interpolated the bands from 866 irreducible k-points. The sums over the Fermi surface are at 300 K, without spin–orbit coupling. The plasma frequency is Drude's, unscreened. All electrons are taken to have one mean free path λ, which isn't calculated. Correlations that make electrons heavier are left out."], "values": {"plasma_frequency_eV": 1.79, "rms_fermi_velocity_1e5_m_per_s": 3.21, "resistivity_times_mean_free_path_1e-16_ohm_m2": 52.1, "lowest_plasma_frequency_eV": 1.14, "highest_plasma_frequency_eV": 2.1, "resistivity_times_mean_free_path_along_best_axis_1e-16_ohm_m2": 38.3, "resistivity_times_mean_free_path_along_worst_axis_1e-16_ohm_m2": 115}, "structure": {"cell": {"a": 9.721, "b": 10.5, "c": 9.714, "beta": 95.38}, "sites": [["Sr", "2a", 0, 0, 0], ["Sr", "2a", 0.2527, 0, 0.2485], ["Sr", "2a", 0.5376, 0, 0.5321], ["Nb", "2a", 0.0282, 0, 0.5284], ["Nb", "2a", 0.2287, 0, 0.7264], ["Nb", "2a", 0.5317, 0, 0.0252], ["Nb", "2a", 0.7295, 0, 0.2256], ["Nb", "4b", 0.013, 0.215, 0.7413], ["Nb", "4b", 0.0177, 0.2835, 0.2427], ["Nb", "4b", 0.2419, 0.2841, 0.0078], ["Nb", "4b", 0.2478, 0.2156, 0.5165], ["O", "4b", 0.0829, 0.361, 0.8953], ["O", "4b", 0.0931, 0.134, 0.3926], ["O", "4b", 0.1294, 0.1776, 0.1267], ["O", "4b", 0.1373, 0.3148, 0.634], ["O", "4b", 0.1682, 0.1324, 0.8638], ["O", "4b", 0.1745, 0.3639, 0.3634], ["O", "4b", 0.3646, 0.3648, 0.1662], ["O", "4b", 0.3684, 0.1332, 0.6703], ["O", "4b", 0.3778, 0.3269, 0.8771], ["O", "4b", 0.3872, 0.1639, 0.3815], ["O", "4b", 0.3952, 0.1336, 0.0892], ["O", "4b", 0.3994, 0.3605, 0.5804]], "relaxed_in": "r²SCAN", "starting_structure": "a guess, made by putting other elements into another crystal's structure, and relaxing or resizing it with learned potentials"}, "ground_state": {"method": "r²SCAN", "program": "dft", "energy_above_hull_meV_per_atom": 23, "magnetic_order": "none"}, "notes_on_the_results": {"notes": ["The plasma frequency is 2.10 eV at 6° from [10−1], 1.96 at 6° from [101] and 1.14 along b, with a root mean square of 1.79. On their own k-mesh, these sums have 0.15 states per eV and atom at the Fermi level.", "The resistivity times λ is 38.3 × 10⁻¹⁶ Ω m² at 5° from [10−1], 43.8 at 5° from [101] and 115 along b, with a harmonic mean of 52.1."]}, "run_times": {"this_property": ["r²SCAN single point with band energies, 7 runs (39 atoms, 96 k-points): from 83 s (bands at 57 k-points) to 6.4 min (bands at 866 k-points) on 16 vCPUs (AMD EPYC), summing to 22 min.", "BoltzTraP2, band interpolation and Boltzmann transport, 4 runs (39 atoms, 7 bands): from 2 s (322 irreducible k-points) to 5 s (866 irreducible k-points) on 4 vCPUs, summing to 13 s.", "Together these used 5.8 vCPU-hours."]}}